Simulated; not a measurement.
{"series": "Adsorption of Ti(OiPr)4 on β-Si₃N₄(0001)", "what_changes": "how the surface is ended", "about": "These values are gathered from the members' own records, and the series may have further members that aren't given here. A pair of members is compared in the methods that have both. The methods disagree on it if two put it in opposite orders, each by more than any stated margin, and it's otherwise too close to tell if one is within that margin. Signs are counted likewise. A percentage is null where the mean size is within the margin. Agreement between methods doesn't show that they're right.", "quantities": [{"quantity": "adsorption energy, in eV", "methods_and_checks": ["Plane-wave PAW DFT, with one adsorbate in a periodic slab's cell. A learned potential proposed the poses, r²SCAN+rVV10 relaxed the best, and the other functionals took its lowest structure, which they relaxed again on metals and left as it was elsewhere, so another form may be lower in them. Each value is for the lowest structure found in which the adsorbate stays whole, counted from the clean slab and the free adsorbate, and is negative for binding. A member that reacted in every start, or in effect in its lowest structure, is missing. Reactions weren't searched for and no barrier was calculated, so a member with no remark on a lower product may be only metastable too. Members can also differ in their cell, as each one's coverage shows, and unlike surfaces in their slab's thickness and in how fully they're ended."], "members": [{"member": "bare β-Si₃N₄(0001)", "note": "0.7 per nm²; Ti bonded to the surface's N at 2.00 Å; counted from a metastable form of the clean slab; its class is unchecked against measurements", "r²SCAN+rVV10": -6.26, "rev-vdW-DF2": -5.5, "RPBE-D3": -5.2, "HSE06-D3": -6.53, "ωB97M-V": -6.58}, {"member": "β-Si₃N₄(0001) with 6.0 F and 6.0 NH per nm²", "note": "0.7 per nm²; hydrogen-bonded; its class is unchecked against measurements", "r²SCAN+rVV10": -1.09, "rev-vdW-DF2": -0.89, "RPBE-D3": -0.96, "HSE06-D3": -1.12, "ωB97M-V": -1.17}, {"member": "β-Si₃N₄(0001) with 6.0 NH₂ and 6.0 NH per nm²", "note": "0.7 per nm²; Ti bonded to the surface's N at 2.39 Å, hydrogen-bonded; its class is unchecked against measurements", "r²SCAN+rVV10": -1.14, "rev-vdW-DF2": -0.86, "RPBE-D3": -1.14, "HSE06-D3": -1.13, "ωB97M-V": -1.22}, {"member": "β-Si₃N₄(0001) with 6.0 OH and 6.0 NH per nm²", "note": "0.7 per nm²; hydrogen-bonded; counted from a metastable form of the clean slab; its class is unchecked against measurements", "r²SCAN+rVV10": -1.37, "rev-vdW-DF2": -1.17, "RPBE-D3": -1.19, "HSE06-D3": -1.38, "ωB97M-V": -1.47}], "agreement": {"margin": 0.05, "all methods": {"on_each_member's_sign": {"agree": 4, "disagree": 0}, "on_each_pair's_order": {"agree": 4, "disagree": 0, "too_close_to_tell": 2}}, "rev-vdW-DF2 against r²SCAN+rVV10": {"on_each_member's_sign": {"agree": 4, "disagree": 0}, "on_each_pair's_order": {"agree": 5, "disagree": 0, "too_close_to_tell": 1}, "mean_difference": 0.36, "mean_absolute_difference_as_percent_of_the_mean_size": 14.6, "mean_absolute_difference_in_changes_between_members_as_percent_of_their_mean_size": 11.2}, "RPBE-D3 against r²SCAN+rVV10": {"on_each_member's_sign": {"agree": 4, "disagree": 0}, "on_each_pair's_order": {"agree": 4, "disagree": 0, "too_close_to_tell": 2}, "mean_difference": 0.342, "mean_absolute_difference_as_percent_of_the_mean_size": 13.9, "mean_absolute_difference_in_changes_between_members_as_percent_of_their_mean_size": 20.5}, "HSE06-D3 against r²SCAN+rVV10": {"on_each_member's_sign": {"agree": 4, "disagree": 0}, "on_each_pair's_order": {"agree": 5, "disagree": 0, "too_close_to_tell": 1}, "mean_difference": -0.075, "mean_absolute_difference_as_percent_of_the_mean_size": 3.2, "mean_absolute_difference_in_changes_between_members_as_percent_of_their_mean_size": 5.5}, "ωB97M-V against r²SCAN+rVV10": {"on_each_member's_sign": {"agree": 4, "disagree": 0}, "on_each_pair's_order": {"agree": 5, "disagree": 0, "too_close_to_tell": 1}, "mean_difference": -0.145, "mean_absolute_difference_as_percent_of_the_mean_size": 5.9, "mean_absolute_difference_in_changes_between_members_as_percent_of_their_mean_size": 4.7}}}]}